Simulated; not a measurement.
{"formula": "SrSO4", "space_group": "P2_1/c", "property": "effective masses", "method": {"name": "r²SCAN without spin–orbit coupling or phonons, as the bare bands' conductivity masses, averaged over each edge's carriers at 300 K", "program": "The DFT code and BoltzTraP2 26.3.1", "known_error": "We have no test on bands as narrow as its holes', whose masses depend strongly on the functional, and whose real carriers often hop as small polarons, while in our tests the electrons' masses of 12 semiconductors were 8% off HSE06's."}, "notes": ["A carrier's mass is the harmonic mean over directions.", "The distance to the next band is the least at one k-point, among the states within 0.1 eV of the edge.", "The remaining notes are on the crystal's structure and ground state.", "The gap in r²SCAN is typically 20 to 30% too narrow, by our tests."], "values": {"electron_mass_mₑ": 0.49, "electron_masses_by_direction_mₑ": {"along b": 0.48, "at 15° from a": 0.49, "at 15° from the normal to the ab plane": 0.51}, "electron_density_of_states_mass_mₑ": 0.49, "effective_density_of_conduction_states_at_300_K_per_cm3": 8.6e+18, "conduction_bottom_at": "Γ", "distance_to_the_next_conduction_band_eV": 1.12, "hole_mass_mₑ": 8.2, "hole_masses_by_direction_mₑ": {"normal to the ab plane": 4.8, "along b": 9.3, "along a": 20}, "hole_density_of_states_mass_mₑ": 13, "effective_density_of_valence_states_at_300_K_per_cm3": 1.2e+21, "valence_top_at": "Γ", "distance_to_the_next_valence_band_eV": 0.0}, "structure": {"cell": {"a": 6.6, "b": 7.17, "c": 8.452, "beta": 127.11}, "sites": [["Sr", "4e", 0.179, 0.1614, 0.2797], ["S", "4e", 0.3062, 0.6658, 0.1943], ["O", "4e", 0.1272, 0.6732, 0.6246], ["O", "4e", 0.2059, 0.5151, 0.2484], ["O", "4e", 0.3179, 0.6107, 0.0311], ["O", "4e", 0.4338, 0.2168, 0.1355]], "relaxed_in": "r²SCAN", "starting_structure": "a guess, made by putting other elements into another crystal's structure, and relaxing or resizing it with learned potentials"}, "ground_state": {"method": "r²SCAN", "program": "dft", "energy_above_hull_meV_per_atom": 0, "magnetic_order": "none"}, "run_times": {"this_property": ["r²SCAN single point with band energies, 5 runs (24 atoms, 36 k-points): from 10 s (bands at 55 k-points) to 39 s (bands at 320 k-points) on 16 vCPUs (AMD EPYC), summing to 1.9 min.", "BoltzTraP2, band interpolation and Boltzmann transport (24 atoms, 9 bands, 571 irreducible k-points): 6 s on 4 vCPUs (AMD EPYC).", "Together these used 31 vCPU-minutes."]}}